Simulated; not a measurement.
{"material": "F-43m ZnS(110) on I4₁/a BaWO₄(001)", "family": "junctions of semiconductors and insulators", "design": {"substrate": "BaWO4", "film": "ZnS", "fit": 1}, "method": "One abrupt interface between two stoichiometric slabs in vacuum, at 0 K, with the film strained to the substrate. Indices are on the axes of each space group's standard setting. Each crystal was relaxed beforehand in r²SCAN+rVV10 in VASP. The learned potential PET-MAD ranked its faces and endings, and with D3 chose the arrangement, and but for magnetic metals and some other magnets set the film's thinning and inner displacements and each slab's far face, which DFT holds as they are. r²SCAN+rVV10 in our DFT code (PAW, 480 eV, dipole correction) relaxed up to 6 Å on each side of the interface, and the same atoms of each slab alone, for up to three pairs of endings. The values are those of the pair with the highest work of separation less the cost of its two cuts, which is the potential's less what the bare slabs gain in DFT. Band edges are those of the unstrained bulk crystals in HSE06, plus any spin–orbit shift from r²SCAN in VASP, lined up by the atoms' potentials in each slab's middle, and followed to the interface along any field there.", "check_against_measurements": {"summary": "The valence offsets were compared with published measurements on 103 pairs, whatever face was measured, and the conduction offsets on 40, many of them derived from measured gaps. They were 0.91 and 0.93 eV off (root mean square). Half of the valence offsets were within 0.38 eV, but 19 missed by over 1 eV, and the worst by 3.9 eV. Sorted afterwards, those with a face that is said to be made neutral by a partly filled plane, or with a warning of a field, did no better than predicting no change, and those with a gap of over 6 eV were about 1.2 eV off. The work and the dipole are unchecked. About a fifth of the library was added after this comparison: most of its magnets, ordered alloys and semimetals, every crystal of over 24 atoms, and those with Pr, Nd or a noble gas.", "properties": {"valence offset": {"bar": "missed, with a mean error in a change of 0.92 eV, against a bar of 0.35 and 1.76 for predicting no change", "least_change_taken_as_resolved": "0.95 eV"}, "conduction offset": {"bar": "missed, with a mean error in a change of 0.70 eV, against a bar of 0.35 and 1.42 for predicting no change", "least_change_taken_as_resolved": "0.95 eV"}}}, "known_limit": "Our DFT code often warns that a k-mesh, which is shifted off Γ, lacks the crystal's symmetry. For 107 bulk crystals with that warning, the HSE06 gaps were within 0.1 eV of VASP's. Its effect on the slabs is untested.", "warnings": ["Nothing tests how far the two crystals would react in time, or whether this interface could be grown. Other faces, endings or oxygen contents can give very different values."], "caution": "Some of these results are doubtful; see the notes after them.", "substrate": {"formula": "BaWO4", "space_group": "I4_1/a", "lattice_lengths_A": [5.609, 5.609, 12.56], "face": "(001)", "cells_in_the_ending": 1, "outer_planes_before_relaxing": "O₂, BaW at 1.0 Å, O₂ at 2.0 Å", "on_the_relaxed_bare_face": "each element's outermost atom lies at a depth of 0.0 Å for O, 0.9 Å for Ba and 1.0 Å for W", "hse06_gap_eV": 6.22, "r2scan_rvv10_gap_without_spin_orbit_coupling_eV": 5.19, "spin_orbit_coupling_included": true, "bare_ionisation_energy_eV": 8.03, "bare_electron_affinity_eV": 1.81}, "film": {"formula": "ZnS", "space_group": "F-43m", "lattice_lengths_A": [5.37, 5.37, 5.37], "face": "(110)", "cells_in_the_ending": 1, "outer_planes_before_relaxing": "ZnS, ZnS at 1.9 Å", "on_the_relaxed_bare_face": "each element's outermost atom lies at a depth of 0.0 Å for S and 0.6 Å for Zn", "note": "The lattice lengths are the unstrained crystal's, and the bare levels the strained film's.", "hse06_gap_eV": 3.4, "r2scan_rvv10_gap_without_spin_orbit_coupling_eV": 2.7, "spin_orbit_coupling_included": true, "bare_ionisation_energy_eV": 6.8, "bare_electron_affinity_eV": 3.39}, "fit": "3 cells of ZnS(110) on 2 of BaWO₄(001), with [001] along [100], in 62.9 Å² and 132 atoms; the film is strained by +4.4% and −1.5% in the plane and −1.6% along its normal", "values": {"valence_offset_eV": 2.48, "conduction_offset_eV": -0.33, "work_of_separation_J_per_m2": 0.42, "shortest_distance_across_A": 2.0, "interface_dipole_eV": 1.25, "alignment": "straddling (type I), with the lower conduction edge in ZnS and the higher valence edge in ZnS"}, "standard_errors": {}, "definitions": {"valence_offset_eV": "The film's valence edge less the substrate's.", "conduction_offset_eV": "The film's conduction edge less the substrate's.", "work_of_separation_J_per_m2": "The energy to part the interface into two relaxed slabs, with the film still strained.", "shortest_distance_across_A": "The shortest distance between an atom of the substrate and one of the film.", "interface_dipole_eV": "How far joining raises the film's levels against the substrate's, from where a common vacuum level puts them."}, "search": ["the learned potential PET-MAD, with D3's dispersion, relaxed 32 placings, and has a work of separation of 0.46 J/m² for this one", "BaWO₄ ends, before relaxing and in one cell of its face, in O₂, BaW at 1.0 Å, O₂ at 2.0 Å", "ZnS ends, before relaxing and in one cell of its face, in ZnS, ZnS at 1.9 Å"], "other_endings": [], "bonding": "shortest distance across 2.00 Å (Zn–O, the film's atom first); contacts within 1.17 times their covalent radii and 0.7 Å of both atoms' shortest: Zn–O 3.2 per nm² at 2.00–2.07 Å, S–Ba 4.8 per nm² at 3.16–3.49 Å, Zn–Ba 1.6 per nm² at 3.83 Å", "structure": {"cell_A": [[5.609, 0.0, 0.0], [0.0, 11.218, 0.0], [0.0, 0.0, 50.4]], "symbols": "O O Ba W O O O O Ba W O O O O Ba W O O O O Ba W O O O O Ba W O O O O Ba W O O O O Ba W O O O O Ba W O O O O Ba W O O O O Ba W O O O O Ba W O O O O Ba W O O Zn S Zn S Zn S Zn S Zn S Zn S Zn S Zn S Zn S Zn S Zn S Zn S Zn S Zn S Zn S Zn S Zn S Zn S Zn S Zn S Zn S Zn S Zn S Zn S Zn S Zn S Zn S Zn S Zn S Zn S", "substrate_atoms": 72, "positions_from_the_learned_potential_A": [[1.21, 3.6, 6.83], [4.38, 2.01, 6.83], [2.81, 11.22, 7.75], [5.61, 2.8, 7.84], [4.8, 4.11, 8.78], [0.81, 1.49, 8.77], [3.53, 1.51, 9.91], [2.08, 4.1, 9.91], [0.0, 0.0, 10.9], [2.81, 2.8, 10.9], [1.51, 2.09, 11.89], [4.1, 3.52, 11.89], [4.1, 0.72, 13.04], [1.51, 4.89, 13.04], [0.0, 2.8, 14.04], [2.8, 0.0, 14.04], [2.09, 1.3, 15.03], [3.52, 4.31, 15.03], [0.72, 4.31, 16.18], [4.89, 1.3, 16.18], [2.8, 2.8, 17.18], [0.0, 0.0, 17.18], [4.31, 4.89, 18.18], [1.3, 0.72, 18.18], [1.3, 3.52, 19.32], [4.31, 2.09, 19.32], [2.88, 0.01, 20.34], [0.02, 2.78, 20.32], [4.92, 4.06, 21.33], [0.77, 1.47, 21.27], [3.68, 1.6, 22.46], [2.1, 4.24, 22.49], [0.03, 11.06, 23.66], [2.77, 2.84, 23.39], [1.43, 2.03, 24.14], [3.82, 3.55, 24.67], [1.21, 9.21, 6.83], [4.38, 7.62, 6.83], [2.81, 5.61, 7.75], [5.61, 8.41, 7.84], [4.8, 9.71, 8.78], [0.81, 7.1, 8.77], [3.53, 7.12, 9.91], [2.08, 9.71, 9.91], [0.0, 5.61, 10.9], [2.81, 8.41, 10.9], [1.51, 7.7, 11.89], [4.1, 9.13, 11.89], [4.1, 6.33, 13.04], [1.51, 10.5, 13.04], [0.0, 8.41, 14.04], [2.8, 5.61, 14.04], [2.09, 6.9, 15.03], [3.52, 9.92, 15.03], [0.72, 9.92, 16.18], [4.89, 6.9, 16.18], [2.8, 8.41, 17.18], [0.0, 5.61, 17.18], [4.31, 10.5, 18.18], [1.3, 6.33, 18.18], [1.3, 9.13, 19.32], [4.31, 7.7, 19.32], [2.81, 5.62, 20.28], [0.01, 8.39, 20.3], [5.04, 9.72, 21.34], [0.67, 7.01, 21.2], [3.42, 7.36, 22.35], [3.07, 9.98, 23.67], [5.42, 5.65, 23.45], [2.7, 8.23, 23.73], [0.94, 8.11, 23.73], [3.38, 7.36, 25.13], [1.74, 1.65, 43.0], [2.83, 3.51, 43.57], [4.16, 10.99, 41.68], [5.56, 1.64, 41.58], [1.37, 1.64, 39.7], [2.78, 10.98, 39.74], [4.16, 3.5, 37.86], [5.56, 1.63, 37.86], [1.36, 1.63, 35.99], [2.76, 3.5, 35.99], [4.16, 10.98, 34.12], [5.56, 1.63, 34.12], [1.36, 1.63, 32.25], [2.76, 10.98, 32.25], [4.19, 11.0, 30.44], [5.57, 1.65, 30.38], [1.34, 1.7, 28.44], [2.67, 10.99, 28.65], [4.46, 10.95, 27.32], [5.52, 1.56, 26.65], [1.74, 5.38, 43.0], [2.83, 7.25, 43.57], [4.16, 3.51, 41.68], [5.56, 5.38, 41.58], [1.37, 5.38, 39.7], [2.78, 3.51, 39.74], [4.16, 7.24, 37.86], [5.56, 5.37, 37.86], [1.36, 5.37, 35.99], [2.76, 7.24, 35.99], [4.16, 3.5, 34.12], [5.56, 5.37, 34.12], [1.36, 5.37, 32.25], [2.76, 3.5, 32.25], [4.15, 3.51, 30.34], [5.58, 5.36, 30.37], [1.39, 5.37, 28.46], [2.79, 3.51, 28.42], [4.36, 3.53, 26.64], [0.07, 5.4, 26.6], [1.74, 9.12, 43.0], [2.83, 10.99, 43.57], [4.16, 7.25, 41.68], [5.56, 9.12, 41.58], [1.37, 9.12, 39.7], [2.78, 7.25, 39.74], [4.16, 10.98, 37.86], [5.56, 9.11, 37.86], [1.36, 9.11, 35.99], [2.76, 10.98, 35.99], [4.16, 7.24, 34.12], [5.56, 9.11, 34.12], [1.36, 9.11, 32.25], [2.76, 7.24, 32.25], [4.18, 7.23, 30.4], [5.56, 9.11, 30.4], [1.36, 9.07, 28.5], [2.78, 7.24, 28.54], [4.37, 7.27, 26.85], [0.02, 9.19, 26.63]], "relaxed_positions_A": [[1.21, 3.6, 6.83], [4.38, 2.01, 6.83], [2.81, 11.22, 7.75], [5.61, 2.8, 7.84], [4.8, 4.11, 8.78], [0.81, 1.49, 8.77], [3.53, 1.51, 9.91], [2.08, 4.1, 9.91], [0.0, 0.0, 10.9], [2.81, 2.8, 10.9], [1.51, 2.09, 11.89], [4.1, 3.52, 11.89], [4.1, 0.72, 13.04], [1.51, 4.89, 13.04], [0.0, 2.8, 14.04], [2.8, 0.0, 14.04], [2.09, 1.3, 15.03], [3.52, 4.31, 15.03], [0.72, 4.31, 16.18], [4.89, 1.3, 16.18], [2.8, 2.8, 17.18], [0.0, 0.0, 17.18], [4.31, 4.89, 18.18], [1.3, 0.72, 18.18], [1.3, 3.52, 19.32], [4.31, 2.09, 19.32], [2.89, 0.01, 20.36], [0.02, 2.78, 20.32], [4.92, 4.07, 21.34], [0.78, 1.48, 21.28], [3.7, 1.62, 22.43], [2.1, 4.24, 22.47], [0.03, 11.07, 23.67], [2.78, 2.84, 23.37], [1.45, 2.01, 24.13], [3.82, 3.55, 24.65], [1.21, 9.21, 6.83], [4.38, 7.62, 6.83], [2.81, 5.61, 7.75], [5.61, 8.41, 7.84], [4.8, 9.71, 8.78], [0.81, 7.1, 8.77], [3.53, 7.12, 9.91], [2.08, 9.71, 9.91], [0.0, 5.61, 10.9], [2.81, 8.41, 10.9], [1.51, 7.7, 11.89], [4.1, 9.13, 11.89], [4.1, 6.33, 13.04], [1.51, 10.5, 13.04], [0.0, 8.41, 14.04], [2.8, 5.61, 14.04], [2.09, 6.9, 15.03], [3.52, 9.92, 15.03], [0.72, 9.92, 16.18], [4.89, 6.9, 16.18], [2.8, 8.41, 17.18], [0.0, 5.61, 17.18], [4.31, 10.5, 18.18], [1.3, 6.33, 18.18], [1.3, 9.13, 19.32], [4.31, 7.7, 19.32], [2.81, 5.62, 20.29], [0.01, 8.39, 20.3], [5.06, 9.73, 21.35], [0.68, 7.02, 21.21], [3.43, 7.36, 22.3], [3.07, 9.99, 23.62], [5.41, 5.66, 23.45], [2.72, 8.24, 23.69], [0.96, 8.09, 23.71], [3.43, 7.37, 25.08], [1.73, 1.65, 42.99], [2.82, 3.52, 43.56], [4.15, 11.0, 41.68], [5.56, 1.65, 41.58], [1.36, 1.64, 39.7], [2.77, 10.99, 39.74], [4.15, 3.51, 37.86], [5.56, 1.64, 37.86], [1.35, 1.64, 35.99], [2.75, 3.51, 35.99], [4.15, 10.98, 34.12], [5.56, 1.64, 34.12], [1.35, 1.64, 32.25], [2.75, 10.98, 32.25], [4.18, 11.0, 30.44], [5.57, 1.66, 30.37], [1.33, 1.69, 28.45], [2.67, 10.99, 28.63], [4.45, 10.95, 27.31], [5.53, 1.55, 26.62], [1.73, 5.39, 42.99], [2.82, 7.26, 43.56], [4.15, 3.52, 41.68], [5.56, 5.39, 41.58], [1.36, 5.38, 39.7], [2.77, 3.51, 39.74], [4.15, 7.25, 37.86], [5.56, 5.38, 37.86], [1.35, 5.38, 35.99], [2.75, 7.25, 35.99], [4.15, 3.51, 34.12], [5.56, 5.38, 34.12], [1.35, 5.38, 32.25], [2.75, 3.51, 32.25], [4.14, 3.51, 30.34], [5.58, 5.36, 30.36], [1.39, 5.37, 28.47], [2.79, 3.51, 28.41], [4.36, 3.52, 26.65], [0.07, 5.4, 26.59], [1.73, 9.13, 42.99], [2.82, 11.0, 43.56], [4.15, 7.26, 41.68], [5.56, 9.13, 41.58], [1.36, 9.12, 39.7], [2.77, 7.25, 39.74], [4.15, 10.98, 37.86], [5.56, 9.12, 37.86], [1.35, 9.12, 35.99], [2.75, 10.98, 35.99], [4.15, 7.25, 34.12], [5.56, 9.12, 34.12], [1.35, 9.12, 32.25], [2.75, 7.25, 32.25], [4.17, 7.23, 30.4], [5.56, 9.11, 30.39], [1.35, 9.07, 28.5], [2.78, 7.24, 28.52], [4.37, 7.27, 26.84], [0.03, 9.19, 26.6]], "largest_force_eV_per_A": 0.07}, "notes_on_the_results": {"warnings": ["The joined cell has rearranged, moving an atom of O in BaWO₄ by 2.0 Å, and another search could end elsewhere."]}, "run_times": ["structure search with the learned potential PET-MAD and D3 (132 atoms): 225 s on 16 vCPUs (AMD EPYC).", "r²SCAN+rVV10 potentials and edges of a bulk crystal in our DFT code, 2 runs (2 to 12 atoms): 4 to 6 s each on 16 vCPUs (AMD EPYC).", "HSE06 band edges of a bulk crystal in our DFT code, 2 runs (2 to 12 atoms): 9 to 25 s each on 16 vCPUs (Intel Xeon).", "r²SCAN+rVV10 relaxation of a slab in our DFT code, 3 runs (60 to 132 atoms): 22 to 199 s each on 16 vCPUs (AMD EPYC).", "r²SCAN+rVV10 single point of a slab in our DFT code, 3 runs (60 to 132 atoms): 20 to 89 s each on 16 vCPUs (AMD EPYC)."]}